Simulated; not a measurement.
{"subject": "The ideal tensile strength of the Σ5 (310)[001] symmetric tilt boundary of Cu (fcc), with Al in place of Cu", "series": ["Tensile strength of the Σ5 (310)[001] symmetric tilt boundary of Cu (fcc) with guests, at 4.9 atoms per nm²", "Tensile strength of grain boundaries of Cu (fcc) with Al"], "method": "Plane-wave PAW DFT in VASP 6.6.1 (our patched build, which its runs name), at 0 K, without vibrations or spin–orbit coupling. A periodic bicrystal is stretched along its boundaries' normal, with its width held at the bulk's and no shear strain, and its atoms are relaxed at each step. The strength is the highest normal stress on that path. r²SCAN, PBEsol and RPBE each have a path of their own, on their own lattice and with their own random shaking. The cell is too small for a crack or a dislocation to start locally, so this is an ideal strength, far above a real one. The cell has 40 sites, is 3.6 Å across at its narrowest, and has two equivalent boundaries about 12 Å apart. Their starting form was proposed by a search on potentials, relaxed by DFT in our DFT code, and scaled to VASP's lattice. Strains count from that clean cell's height. Each boundary has one Al atom for every 0.20 nm², started at the site that was lowest for it in a wider cell, though another may be lower at this coverage. Whether so much would gather there isn't tested. A large guest's path starts compressed, and that of a small one on a site may start stretched. The clean boundary is pulled in the same cell, which may be wider than its smallest repeat, and so weaker. The steps are of 3% strain, until the stress has fallen by a fifth, or for three steps after its highest. A bicrystal goes on past such a fall while it has slid more than it has opened, and for up to six steps after its highest while its stress is rising again. Two more, of 1.5% and 0.75%, then start from the highest point so far, and from any earlier peak that it fell a fifth from. Each step's start is shaken by 0.02 Å, and relaxed without symmetry, by an optimiser of ours, to 0.008 eV/Å, or until its stress is 30% under the highest. So a stress that is marked as not fully relaxed shows only where we stopped, and might have fallen to nothing. No test for saddles follows, and the highest point usually lies slightly past an instability. The datasets are Al and Cu, the cutoff is 450 eV, and the Gaussian smearing is 0.15 eV. The bicrystal's mesh is 8×5×1. Stresses are corrected for the basis's own (Pulay) stress, which was found from the bulk's energies, and is +0.9 GPa in r²SCAN. The k-points that are listed for the lattice's runs are counted before the crystal's symmetry reduced them. The paths have no spin.", "known_errors": "In our tests, other shaking and a finer k-mesh changed 15 strengths of six boundaries by a median 2%, but one by over 10% (Cu with Bi), and moved Cu's stresses before the peak by up to 9% of its strength, and Al's by about 5%. Merely rerunning an Ir boundary that rearranges changed its strength by up to 12%. Doubling the cell's narrow side lowered the strength of Mo's Σ5 (310) by 11%, and made the Σ3 (111) of Mo and W give way sooner too, but didn't change that of NiAl's Σ5 (310). A second code, our DFT code, with the unstretched cell's height and shear relaxed, gave seven r²SCAN strengths from 5% lower to 0.5% higher. ", "lab_check": "This sort passed its lab check, of the sign of a guest's effect in metals, but with no margin. By the median of two or three boundaries, r²SCAN had the right sign for 36 of 37 pairs of guest and metal that mechanical tests find embrittled, and for 4 of 6 that they find strengthened. Three of those six changes are within 2% of zero, and it wrongly has Th weaken Ir by about 30%. Two more pairs had too few values. Most of the measurements are loose, and the strengths' sizes are unchecked.", "doubts": ["Some of these results are doubtful; see the notes after them."], "the_clean_boundary": {"strain_percent_and_stress_GPa": {"r²SCAN": [[0.0, 1.0], [3.0, 5.9], [6.0, 10.0], [9.0, 12.5], [12.0, 15.1], [15.0, 17.3], [15.75, 17.5], [16.5, 10.7, "not fully relaxed"], [18.0, 11.9, "not fully relaxed"], [21.0, 11.5, "not fully relaxed"], [24.0, 10.8, "not fully relaxed"]], "PBEsol": [[0.0, 0.9], [3.0, 6.2], [6.0, 10.4], [9.0, 13.7], [12.0, 16.0], [15.0, 18.0], [16.5, 18.6], [17.25, 11.4, "not fully relaxed"], [18.0, 12.5, "not fully relaxed"]], "RPBE": [[0.0, 0.6], [3.0, 4.5], [6.0, 7.5], [9.0, 9.6], [12.0, 11.4], [15.0, 12.7], [15.75, 12.6], [16.5, 8.4, "not fully relaxed"], [18.0, 8.3, "not fully relaxed"]]}, "strength_GPa": {"r²SCAN": 17.5, "PBEsol": 18.6, "RPBE": 12.7}, "r²SCAN_at_the_highest_stress": {"mean_sideways_stress_GPa": 12.2, "shear_stress_on_the_plane_GPa": 0.0}, "r²SCAN_structures": {"most_stretched_bond": {"atoms": "Cu–Cu", "length_A": {"at_0_percent": 2.89, "at_the_highest_stress": 4.15}, "its_nearer_atom_from_a_boundary_A": 0.0}, "roomiest_hole": {"at_0_percent": {"radius_to_the_nearest_nucleus_A": 2.0, "that_atom's_first_distance_from_a_boundary_A": 2}, "at_the_highest_stress": {"radius_to_the_nearest_nucleus_A": 2.2, "that_atom's_first_distance_from_a_boundary_A": 1}, "at_24_percent_not_fully_relaxed": {"radius_to_the_nearest_nucleus_A": 3.0, "that_atom's_first_distance_from_a_boundary_A": 2}}, "largest_sideways_slip_between_neighbours_A": {"at_the_highest_stress": 0.2, "at_24_percent_not_fully_relaxed": 2.2}}}, "the_boundary_with_Al": {"strain_percent_and_stress_GPa": {"r²SCAN": [[0.0, -0.7], [3.0, 4.4], [6.0, 9.0], [9.0, 12.9], [12.0, 15.1], [15.0, 16.9], [18.0, 18.5], [19.5, 19.1], [20.25, 19.2], [21.0, 11.8, "not fully relaxed"]], "PBEsol": [[0.0, -1.0], [3.0, 4.4], [6.0, 9.2], [9.0, 13.1], [12.0, 16.2], [15.0, 17.8], [18.0, 19.3], [21.0, 20.2], [21.75, 13.4, "not fully relaxed"], [22.5, 13.6, "not fully relaxed"], [24.0, 13.9, "not fully relaxed"]], "RPBE": [[0.0, -0.5], [3.0, 3.5], [6.0, 7.0], [9.0, 9.9], [12.0, 12.1], [15.0, 12.8], [15.75, 13.0], [16.5, 9.1, "not fully relaxed"], [18.0, 9.0, "not fully relaxed"], [21.0, 9.0, "not fully relaxed"], [24.0, 8.6, "not fully relaxed"]]}, "strength_GPa": {"r²SCAN": 19.2, "PBEsol": 20.2, "RPBE": 13.0}, "r²SCAN_at_the_highest_stress": {"mean_sideways_stress_GPa": 13.0, "shear_stress_on_the_plane_GPa": 0.0}, "r²SCAN_structures": {"most_stretched_bond": {"atoms": "Al–Cu", "length_A": {"at_0_percent": 2.91, "at_the_highest_stress": 4.3}, "its_nearer_atom_from_a_boundary_A": 0.0}, "roomiest_hole": {"at_0_percent": {"radius_to_the_nearest_nucleus_A": 2.0, "that_atom's_first_distance_from_a_boundary_A": 1}, "at_the_highest_stress": {"radius_to_the_nearest_nucleus_A": 2.3, "that_atom's_first_distance_from_a_boundary_A": 2}, "at_21_percent_not_fully_relaxed": {"radius_to_the_nearest_nucleus_A": 2.6, "that_atom's_first_distance_from_a_boundary_A": 0}}, "largest_sideways_slip_between_neighbours_A": {"at_the_highest_stress": 0.7, "at_21_percent_not_fully_relaxed": 1.0}}}, "result": {"strength_GPa": {"r²SCAN": 19.2, "PBEsol": 20.2, "RPBE": 13.0}, "change_from_the_clean_boundary_percent": {"r²SCAN": 9.5, "PBEsol": 8.6, "RPBE": 2.3}, "agreement": "The methods span 35% of the highest strength. In r²SCAN, PBEsol and RPBE it's within 10% of the clean boundary, which is too close to tell. In RPBE a boundary rearranged before its highest stress, so that comparison is less sure."}, "structure": {"about": "The bicrystal at its highest stress, relaxed in r²SCAN, in Cartesian Å. Its boundaries began near 0.5 and 0.0 of its height.", "cell": [[3.583, 0.0, 0.0], [0.0, 5.665, 0.0], [0.0, 0.0, 28.035]], "atoms": ["Cu 0.92 0.64 -0.25", "Cu 0.89 2.72 1.48", "Cu 2.68 1.02 2.12", "Cu 0.88 5.03 2.78", "Cu 2.68 3.34 3.39", "Cu 0.88 1.66 4.04", "Cu 2.68 -0.03 4.71", "Cu 0.88 3.94 5.34", "Cu 2.68 2.26 6.00", "Cu 0.88 0.57 6.64", "Cu 2.68 4.54 7.28", "Cu 0.89 2.86 7.93", "Cu 2.68 1.17 8.58", "Cu 0.89 5.14 9.22", "Cu 2.68 3.45 9.91", "Cu 0.89 1.77 10.48", "Cu 2.69 0.06 11.13", "Cu 0.90 4.00 11.81", "Cu 2.71 2.23 12.83", "Cu 2.71 5.02 13.76", "Cu 2.71 2.95 15.49", "Cu 0.92 4.64 16.13", "Cu 2.72 0.64 16.79", "Cu 0.92 2.33 17.40", "Cu 2.71 4.01 18.06", "Cu 0.92 5.70 18.72", "Cu 2.72 1.73 19.35", "Cu 0.92 3.41 20.01", "Cu 2.71 5.10 20.65", "Cu 0.92 1.12 21.30", "Cu 2.71 2.80 21.94", "Cu 0.92 4.49 22.60", "Cu 2.71 0.52 23.23", "Cu 0.92 2.21 23.92", "Cu 2.71 3.90 24.49", "Cu 0.92 5.60 25.14", "Cu 2.71 1.67 25.82", "Cu 0.91 3.44 26.86", "Al 0.92 1.21 14.73", "Al 2.69 4.46 0.72"]}, "notes_on_the_results": {"doubts": ["In RPBE, the boundary with Al left its starting form before its highest stress, as neighbours slid by over 1 Å, so that is a rearranged structure's."]}, "run_times": ["r²SCAN stresses of the perfect crystal, for its lattice, in VASP (1 atoms): 138 s on 16 vCPUs (AMD EPYC).", "PBEsol stresses of the perfect crystal, for its lattice, in VASP (1 atoms): 50 s on 16 vCPUs (AMD EPYC).", "RPBE stresses of the perfect crystal, for its lattice, in VASP (1 atoms): 86 s on 16 vCPUs (AMD EPYC).", "r²SCAN relaxation in VASP, 21 runs (40 atoms): 963 to 7,424 s each on 32 vCPUs (AMD EPYC, Intel Xeon).", "PBEsol relaxation in VASP, 20 runs (40 atoms): 345 to 6,182 s each on 32 vCPUs (AMD EPYC, Intel Xeon).", "RPBE relaxation in VASP, 20 runs (40 atoms): 436 to 4,284 s each on 32 vCPUs (AMD EPYC, Intel Xeon)."]}